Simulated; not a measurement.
{"title": "Diffusion of S through TiN, as an interstitial", "series": ["Light impurities in TiN, between the sites", "S in conducting nitrides, between the sites"], "method": "Plane-wave PAW DFT in VASP 6.6.1, in a neutral periodic cell of the ideal crystal, of fixed size, with no spin–orbit coupling. The supercells have no spin, though PBEsol tested the guest's main structures for a moment. The learned potentials PET-OMat-S 1.0 and PET-MAD-S 1.6 proposed structures and shaped the optimiser's steps, and give none of the values. r²SCAN relaxed them with quicker settings: a coarse 2×2×2 k-mesh, a smearing of 0.2 eV, a cutoff of 400 eV, and softer PAW datasets, some with fewer semicore shells. Those also gave the guest's force constants, by central differences with the host held still. Its final energies are single points at 500 eV, with the recommended or harder datasets, on a 5×5×5 mesh in the coarse mesh's density (Harris's energy), extrapolated from a smearing of 0.1 eV to none. For those each structure was given any symmetry that it had within 0.1 Å, and stretched to those datasets' lattice, which was relaxed at 800 eV. r²SCAN+rVV10, PBEsol and RPBE gave single points at those structures on the coarse mesh, stretched to each one's own lattice (for r²SCAN+rVV10 only to first order, by the pressure), and take r²SCAN's correction for the mesh and its force constants. Each relaxed its own gases and elements.", "search": "Between them the potentials found 27 forms and tried 204 paths. r²SCAN's runs on those that could matter numbered 34 for single points, 2 for relaxations and 3 for searches for saddles. Each new saddle that converged was followed down to its ends. Twenty random cases were searched again, harder and from another seed but with the same potentials. They gave no path that was over 0.02 eV (1%) lower. The guest may push out a host atom that stays near, but the crystal has no other defect. In a real film, grain boundaries are often much faster than the lattice.", "definitions": "A migration barrier is the highest saddle of the lowest path found on which the guest can travel without end in those directions, over its lowest form. Directions are on the conventional cell's three axes. The diffusivity is a lone interstitial's, from harmonic transition-state theory for each hop found, summed over the crystal's network of them. It counts only the guest's own vibrations, and leaves out the host's, tunnelling, recrossing, expansion, melting and changes of phase. The theory fails where a barrier is under a few kT, and an error of 0.1 eV is 0.75 decades at 400 °C. The activation energy and D₀ are those of the tangent to ln D against 1/kT. The permeability is the interstitials' steady flux times a film's thickness, with 1 bar of each named gas on one side and no guest on the other. It assumes a dilute solution, surfaces in equilibrium with the gases, and that no compound of the guest forms, so under a reactive gas it's only a coefficient, to be scaled down to the guest's real activity. A relaxation volume is the defect's swelling of the crystal at a fixed shape: the rise in the cell's pressure times its volume, over the bulk modulus for an even scaling of the perfect crystal. A free crystal's can differ much where the crystal is anisotropic or its atoms shift under pressure, and a small one even in sign. The strain energy is roughly what the even swelling would release, and hasn't been taken off.", "known_errors": "We found no sound measurement for this sort of guest and host, so these values are unchecked. In tests, a still finer mesh moved barriers by up to 0.04 eV (3%) in eight cases, harder datasets at 600 eV by up to 0.01 eV (1%) in six, and a self-consistent density by as much in five. The fine mesh's own correction can be 0.2 eV (about 10%), so the path that the coarse one chose may not be quite the lowest. The cell's size wasn't tested. Relaxation volumes come from the coarse mesh, and were up to 12% off for five interstitials, and probably about 20% for copper's vacancy, though one doubtful test gave 50%. A hop that seemed to lie well under the highest had only one single point, which can miss its top.", "doubts": ["Some of these results are doubtful; see the notes after them."], "host": {"name": "TiN", "structure": "rock salt", "space_group": "Fm-3m (225)", "r²SCAN lattice constants, Å": [4.239, 4.239, 4.239], "r²SCAN bulk modulus, under a uniform stretch with no relaxation, GPa": 293, "supercell": "128 sites, about 12 Å or more from their images", "formation energy, eV per atom": {"r²SCAN": -1.93, "r²SCAN+rVV10": -2.02, "PBEsol": -1.93, "RPBE": -1.51}, "r²SCAN mean Bader charges, e": {"Ti": 1.81, "N": -1.81}}, "traps": "In r²SCAN, the N vacancy binds this guest by 7.04 eV. In r²SCAN, the Ti vacancy binds this guest by 2.11 eV. With vacancies in equilibrium, r²SCAN has at most about 10^-29 of the guests as interstitials at 400 °C. So a measured diffusivity would be that much lower, unless the guest moves faster with vacancies, which wasn't calculated. Such traps lower the effective diffusivity, but not the steady permeation by interstitials.", "values": {"migration barrier in all three dimensions, eV": {"static": {"r²SCAN": 2.95, "r²SCAN+rVV10": 2.96, "PBEsol": 2.76, "RPBE": 2.69}, "with zero-point energies": {"r²SCAN": 2.94, "r²SCAN+rVV10": 2.94, "PBEsol": 2.74, "RPBE": 2.67}}, "agreement": "r²SCAN, r²SCAN+rVV10, PBEsol and RPBE put the lowest static barrier from 2.69 to 2.96 eV, a spread of 9% of r²SCAN's value.", "diffusivity": {"log₁₀ D, with D in m²/s": {"100 °C": {"r²SCAN": -46.7, "r²SCAN+rVV10": -46.8, "PBEsol": -44.0, "RPBE": -43.1}, "400 °C": {"r²SCAN": -28.9, "r²SCAN+rVV10": -28.9, "PBEsol": -27.4, "RPBE": -26.9}, "800 °C": {"r²SCAN": -20.6, "r²SCAN+rVV10": -20.7, "PBEsol": -19.7, "RPBE": -19.4}}, "activation energy at 400 °C, eV": {"r²SCAN": 2.95, "r²SCAN+rVV10": 2.96, "PBEsol": 2.76, "RPBE": 2.69}, "log₁₀ D₀ at 400 °C, with D₀ in m²/s": {"r²SCAN": -6.8, "r²SCAN+rVV10": -6.8, "PBEsol": -6.8, "RPBE": -6.8}}, "log₁₀ of the permeability, in atoms m⁻¹ s⁻¹": {"under S₂": {"100 °C": {"r²SCAN": -113.6, "r²SCAN+rVV10": -112.8, "PBEsol": -107.2, "RPBE": -106.9}, "400 °C": {"r²SCAN": -55.1, "r²SCAN+rVV10": -54.6, "PBEsol": -51.5, "RPBE": -51.4}, "800 °C": {"r²SCAN": -27.9, "r²SCAN+rVV10": -27.6, "PBEsol": -25.6, "RPBE": -25.5}}, "under H₂S and H₂": {"100 °C": {"r²SCAN": -121.5, "r²SCAN+rVV10": -120.7, "PBEsol": -117.2, "RPBE": -114.3}, "400 °C": {"r²SCAN": -58.4, "r²SCAN+rVV10": -58.0, "PBEsol": -56.0, "RPBE": -54.4}, "800 °C": {"r²SCAN": -29.0, "r²SCAN+rVV10": -28.7, "PBEsol": -27.5, "RPBE": -26.5}}}}, "the lowest form, in r²SCAN": {"form": "The guest is on a site of N, 0.12 Å from its centre. Site with no atom of its own within 0.7 Å: N (2.9 Å from the guest). An atom of N (2.9 Å from the guest) lies off the sites, or shares one. An atom of N (2.9 Å from the guest) lies off the sites, or shares one.", "guest's nearest atoms' distances, Å": {"Ti": [2.31, 2.31, 2.32, 2.32, 2.37, 2.37], "N": [2.94, 2.94, 2.98, 2.98, 2.98, 2.98]}, "guest's Bader charge, e": -1.32, "guest's Bader volume, Å³": 16.3, "quanta of the guest's vibrations, meV": [47, 53, 55], "relaxation volume, Å³": 22.6, "strain energy of the fixed cell, eV": 0.38, "atoms around the guest (x y z from it, Å)": "Ti -0.08 2.31 -0.08; Ti -0.08 -2.31 -0.08; Ti 2.29 0.00 -0.36; Ti -0.36 0.00 2.29; Ti -0.11 0.00 -2.36; Ti -2.36 0.00 -0.11; N 1.55 0.00 2.49; N 2.49 0.00 1.55; N -0.13 -2.14 2.07; N 2.07 2.14 -0.13; N -0.13 2.14 2.07; N 2.07 -2.14 -0.13; N -0.08 2.13 -2.22; N -2.22 -2.13 -0.08; N -0.08 -2.13 -2.22; N -2.22 2.13 -0.08; N 2.05 0.00 -2.34; N -2.34 0.00 2.05; N -2.21 0.00 -2.21"}, "the highest saddle for travel in all three dimensions, in r²SCAN": {"on a hop in which": "the guest moves 1.55 Å", "form": "The guest lies 1.5 Å from the nearest site, which is one of N.", "guest's nearest atoms' distances, Å": {"N": [1.79, 1.79], "Ti": [2.1, 2.1]}, "guest's Bader charge, e": -0.06, "guest's Bader volume, Å³": 11.0, "quanta of the guest's vibrations across the path, meV": [32, 90], "relaxation volume, Å³": 22.2, "strain energy of the fixed cell, eV": 0.37, "atoms around the guest (x y z from it, Å)": "N 0.00 -1.27 1.27; N 0.00 1.27 -1.27; Ti 0.00 -1.48 -1.48; Ti 0.00 1.48 1.48; Ti -2.13 -1.06 1.06; Ti 2.13 -1.06 1.06; Ti -2.13 1.06 -1.06; Ti 2.13 1.06 -1.06; N -2.13 -1.14 -1.14; N -2.13 1.14 1.14; N 2.13 1.14 1.14; N 2.13 -1.14 -1.14; Ti 0.00 -3.28 1.11; Ti 0.00 -1.11 3.28; Ti 0.00 1.11 -3.28; Ti 0.00 3.28 -1.11"}, "path": {"about": "These hops can be repeated without end, with any steps between forms that differ by under 0.35 Å, which are taken to have no barrier and aren't listed. Energies here are r²SCAN's with the quicker settings, which can be 0.1 eV or more off, over form A, which is the lowest. A form with no energy wasn't fully relaxed in DFT, and its shape may be a learned potential's.", "forms": {"A": {"energy, eV": 0.0, "form": "The guest is on a site of N, 0.12 Å from its centre. Site with no atom of its own within 0.7 Å: N (2.9 Å from the guest). An atom of N (2.9 Å from the guest) lies off the sites, or shares one. An atom of N (2.9 Å from the guest) lies off the sites, or shares one.", "guest's nearest atoms' distances, Å": {"Ti": [2.31, 2.31, 2.32, 2.32, 2.37, 2.37], "N": [2.94, 2.94, 2.98, 2.98, 2.98, 2.98]}}, "B": {"energy, eV": 0.2, "form": "The guest is on a site of N, 0.02 Å from its centre. Site with no atom of its own within 0.7 Å: N (3.0 Å from the guest). An atom of N (2.7 Å from the guest) lies off the sites, or shares one. An atom of N (3.3 Å from the guest) lies off the sites, or shares one.", "guest's nearest atoms' distances, Å": {"Ti": [2.31, 2.32, 2.32, 2.32, 2.33, 2.34], "N": [2.73, 2.99, 3.01]}}, "C": {"energy, eV": null, "form": "The guest is on a site of N, 0.21 Å from its centre. An atom of N (1.6 Å from the guest) lies off the sites, or shares one.", "guest's nearest atoms' distances, Å": {"N": [1.62]}}, "D": {"energy, eV": null, "form": "The guest lies 0.72 Å from the nearest site, which is one of N. Site with no atom of its own within 0.7 Å: N (0.7 Å from the guest). An atom of N (1.6 Å from the guest) lies off the sites, or shares one.", "guest's nearest atoms' distances, Å": {"N": [1.56]}}}, "hops": [{"from": "A", "to": "B", "top, eV": null, "note": "No saddle was shown to join these forms. The path is a learned potential's or a straight one, which DFT checked only by single points."}, {"from": "B", "to": "C", "top, eV": null, "note": "No saddle was shown to join these forms. The path is a learned potential's or a straight one, which DFT checked only by single points."}, {"from": "C", "to": "D", "top, eV": null, "note": "No saddle was shown to join these forms. The path is a learned potential's or a straight one, which DFT checked only by single points."}, {"from": "D", "to": "D", "in which": "the guest moves 1.55 Å", "top, eV": 2.86}, {"from": "D", "to": "C", "top, eV": null, "note": "No saddle was shown to join these forms. The path is a learned potential's or a straight one, which DFT checked only by single points."}, {"from": "C", "to": "B", "top, eV": null, "note": "No saddle was shown to join these forms. The path is a learned potential's or a straight one, which DFT checked only by single points."}, {"from": "B", "to": "A", "top, eV": null, "note": "No saddle was shown to join these forms. The path is a learned potential's or a straight one, which DFT checked only by single points."}]}, "notes_on_the_results": {"doubts": ["The fixed cell holds 0.38 eV of strain with the lowest interstitial, and in a larger one its energy would probably be lower by half of that or more.", "The fixed cell holds 0.37 eV of strain with the highest saddle, and in a larger one its energy would probably be lower by half of that or more."]}, "run_times": ["a perfect crystal, relaxed in r²SCAN in VASP, 3 runs (2 atoms): 111 to 251 s each on 32 vCPUs (AMD EPYC).", "a perfect crystal, relaxed in PBEsol in VASP, 2 runs (2 atoms): 52 to 151 s each on 32 vCPUs (AMD EPYC).", "a perfect crystal, relaxed in RPBE in VASP, 2 runs (2 atoms): 71 to 138 s each on 32 vCPUs (AMD EPYC).", "a perfect crystal, relaxed in r²SCAN+rVV10 in VASP, 2 runs (2 atoms): 106 to 262 s each on 32 vCPUs (AMD EPYC).", "a reference gas, relaxed in r²SCAN in VASP, with its vibrations, 4 runs (2 to 3 atoms): 197 to 384 s each on 16 vCPUs (AMD EPYC).", "a reference gas, relaxed in PBEsol in VASP, with its vibrations, 4 runs (2 to 3 atoms): 131 to 232 s each on 16 vCPUs (AMD EPYC).", "a reference gas, relaxed in RPBE in VASP, with its vibrations, 4 runs (2 to 3 atoms): 90 to 222 s each on 16 vCPUs (AMD EPYC, Intel Xeon).", "a reference gas, relaxed in r²SCAN+rVV10 in VASP, with its vibrations, 4 runs (2 to 3 atoms): 550 to 1,448 s each on 16 vCPUs (AMD EPYC, Intel Xeon).", "single points in r²SCAN and r²SCAN+rVV10 in VASP, with Bader charges by critic2, and r²SCAN's levels on the fine mesh, 3 runs (128 to 129 atoms): 3,887 to 5,186 s each on 32 vCPUs (AMD EPYC, Intel Xeon).", "a PBEsol single point in VASP, on the coarse mesh, 3 runs (128 to 129 atoms): 792 to 1,093 s each on 16 vCPUs (AMD EPYC, Intel Xeon).", "a RPBE single point in VASP, on the coarse mesh, 3 runs (128 to 129 atoms): 1,067 to 1,317 s each on 16 vCPUs (AMD EPYC).", "a search for forms and paths with the learned potential PET-OMat-S 1.0, which only proposes structures (129 atoms): 3,958 s on 8 vCPUs (AMD EPYC).", "a search for forms and paths with the learned potential PET-MAD-S 1.6, which only proposes structures (129 atoms): 4,272 s on 8 vCPUs (AMD EPYC).", "the choice of the next runs, with any further paths from the learned potential PET-OMat-S 1.0, 5 runs: 4 to 11 s each on 4 vCPUs (AMD EPYC, Intel Xeon).", "a r²SCAN single point in VASP, to screen a proposed structure, 34 runs (129 atoms): 723 to 1,882 s each on 16 vCPUs (AMD EPYC, Intel Xeon).", "a r²SCAN relaxation in VASP, with the guest's force constants, 2 runs (129 atoms): 2,569 to 2,718 s each on 32 vCPUs (Intel Xeon).", "a r²SCAN search for a saddle in VASP, with the guest's force constants and a descent to its ends, 2 runs (129 atoms): 4,648 to 5,025 s each on 32 vCPUs (Intel Xeon).", "a r²SCAN search for a saddle in VASP, from an elastic band, with the guest's force constants and a descent to its ends (129 atoms): 25,559 s on 32 vCPUs (Intel Xeon).", "PBEsol single points in VASP, with and without spin, 2 runs (129 atoms): 1,648 to 1,951 s each on 16 vCPUs (AMD EPYC, Intel Xeon)."]}